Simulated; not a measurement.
{"material": "P4/mmm TiAl(101) on P6₃/mmc ScAl₃C₃(0001)", "family": "metals on semiconductors and insulators", "design": {"substrate": "ScAl3C3", "film": "TiAl", "fit": 1}, "method": "One abrupt interface between two stoichiometric slabs in vacuum, at 0 K, with the film strained to the substrate. Indices are on the axes of each space group's standard setting. Each crystal was relaxed beforehand in r²SCAN+rVV10 in VASP. The learned potential PET-MAD ranked its faces and endings, and with D3 chose the arrangement, and but for magnetic metals and some other magnets set the film's thinning and inner displacements and each slab's far face, which DFT holds as they are. r²SCAN+rVV10 in our DFT code (PAW, 480 eV, dipole correction) relaxed up to 6 Å on each side of the interface, and the same atoms of each slab alone, for up to three pairs of endings. The values are those of the pair with the highest work of separation less the cost of its two cuts, which is the potential's less what the bare slabs gain in DFT. Band edges are those of the unstrained bulk crystals in HSE06, plus any spin–orbit shift from r²SCAN in VASP, lined up by the atoms' potentials in each slab's middle, and followed to the interface along any field there.", "check_against_measurements": {"summary": "The barriers were compared with published measurements on 249 pairs, whatever face was measured and with a pair's two barriers related by its measured gap, and were 0.45 eV off for electrons and 0.53 for holes (root mean square), with the largest misses on wide gaps. Their differences between two substrates under one metal beat predicting none, though for electrons only narrowly without the gaps of over 5 eV, but those between two metals on one substrate didn't: they were 0.44 eV off against 0.38, though 70% of those measured at 0.2 eV or more had the right sign. The works were compared with those of 62 pairs, mostly from liquid drops on ceramics or glass and then raised by 28% (the median by which the solid metals' calculated surface energies exceed their liquids' measured surface tensions), and were 0.76 J/m² too high on average, most of all on nitrides, SiC and diamond, and their differences were worse than predicting none (1.04 against 0.54 J/m²). The dipole is unchecked. Where two metals' barriers were calculated to differ by 0.65 eV or more, the measured difference was typically a third of that, so a ranking of metals is the calculation's, and may not hold in real contacts. The 25 electron barriers that were calculated at 0.6 eV or less, with 1.5 eV or more for holes, were 0.5 eV too low on average. About a fifth of the library was added after this comparison: most of its magnets, ordered alloys and semimetals, every crystal of over 24 atoms, and those with Pr, Nd or a noble gas. Eleven electron barriers with those metals, seven of them Cr's, were then 0.77 eV off, or 0.43 without Cr on BN, which was 2.2 eV too low. Three more were stopped unfinished.", "properties": {"electron barrier": {"bar": "missed, with an error in a change of substrate of 0.63 eV, against a bar of 0.40 and 1.31 for predicting no change", "least_change_taken_as_resolved": "0.65 eV"}, "hole barrier": {"bar": "missed, with an error in a change of substrate of 0.80 eV, against a bar of 0.40 and 1.71 for predicting no change", "least_change_taken_as_resolved": "0.8 eV"}}, "failed": {"a barrier's change between two metals on one substrate": "an error of 0.44 eV, against a bar of 0.40 and 0.38 for predicting no change", "work of separation": "an error in a change of 1.04 J/m², against a bar of 0.45 and 0.54 for predicting no change"}}, "known_limit": "Against measurements of liquid metals on crystals with a gap, this method's works of separation did worse than predicting no change. They are those of ideal, clean faces, and can be many times the measured ones, above all on diamond, SiC and nitrides.", "warnings": ["Nothing tests how far the two crystals would react in time, or whether this interface could be grown. Other faces, endings or oxygen contents can give very different values."], "caution": "Some of these results are doubtful; see the notes after them.", "substrate": {"formula": "ScAl3C3", "space_group": "P6_3/mmc", "lattice_lengths_A": [3.342, 3.342, 16.691], "face": "(0001)", "cells_in_the_ending": 2, "outer_planes_before_relaxing": "Sc, C₂ at 1.5 Å, Al₂ at 2.2 Å", "on_the_relaxed_bare_face": "each element's outermost atom lies at a depth of 0.0 Å for Sc, 1.0 Å for C and 1.7 Å for Al", "hse06_gap_eV": 0.73, "r2scan_rvv10_gap_without_spin_orbit_coupling_eV": 0.26, "spin_orbit_coupling_included": false, "bare_ionisation_energy_eV": 2.17, "bare_electron_affinity_eV": 1.44}, "film": {"formula": "TiAl", "space_group": "P4/mmm", "lattice_lengths_A": [2.806, 2.806, 4.061], "face": "(101)", "cells_in_the_ending": 1, "outer_planes_before_relaxing": "TiAl, TiAl at 2.3 Å", "on_the_relaxed_bare_face": "each element's outermost atom lies at a depth of 0.0 Å for Al and 0.1 Å for Ti", "note": "The lattice lengths are the unstrained crystal's, and the bare levels the strained film's.", "bare_work_function_eV": 4.41}, "fit": "4 cells of TiAl(101) on 6 of ScAl₃C₃(0001), with [1-1-1] along [01-10], in 58.1 Å² and 166 atoms; the film is strained by +3.1% and +1.6% in the plane and −0.9% along its normal", "values": {"electron_barrier_eV": 0.94, "hole_barrier_eV": -0.21, "work_of_separation_J_per_m2": 1.42, "shortest_distance_across_A": 2.85, "interface_dipole_eV": 2.03}, "standard_errors": {"electron_barrier_eV": 0.21, "hole_barrier_eV": 0.21, "interface_dipole_eV": 0.21}, "definitions": {"electron_barrier_eV": "The substrate's conduction edge less the Fermi level.", "hole_barrier_eV": "The Fermi level less the substrate's valence edge.", "work_of_separation_J_per_m2": "The energy to part the interface into two relaxed slabs, with the film still strained.", "shortest_distance_across_A": "The shortest distance between an atom of the substrate and one of the film.", "interface_dipole_eV": "How far joining raises the film's levels against the substrate's, from where a common vacuum level puts them.", "standard_errors": "Rough allowances for tied endings, a field in a slab, charge in r²SCAN's bands or a semimetal's gap on the k-mesh. They aren't statistical, and leave out the method's own error."}, "search": ["the learned potential PET-MAD, with D3's dispersion, relaxed 32 placings, and has a work of separation of 1.62 J/m² for this one", "ScAl₃C₃(0001) is made neutral by a partly filled outer plane, and ends, before relaxing and in 2 cells of its face, in Sc, C₂ at 1.5 Å, Al₂ at 2.2 Å", "TiAl ends, before relaxing and in one cell of its face, in TiAl, TiAl at 2.3 Å", "TiAl's (101) is (111) on the fcc-like axes that are often used for it"], "other_endings": [], "bonding": "shortest distance across 2.85 Å (Ti–Sc, the film's atom first); contacts within 1.17 times their covalent radii and 0.7 Å of both atoms' shortest: Ti–Sc 6.9 per nm² at 2.85–3.51 Å, Al–Sc 6.9 per nm² at 2.86–3.25 Å", "structure": {"cell_A": [[-5.014, -2.895, 0.0], [5.014, -8.684, 0.0], [0.0, 0.0, 50.4]], "symbols": "Sc C C Al Al Al C Al C Al Al C C Sc Sc C C Al Al Al C Al C Al Al C C Sc Sc C C Al Al Al C Al C Al Al C C Sc Sc C C Al Al Al C Al C Al Al C C Sc Sc C C Al Al Al C Al C Al Al C C Sc Sc C C Al Al Al C Al C Al Al C C Sc Sc C C Al Al Al C Al C Al Al C C Sc Sc C C Al Al Al C Al C Al Al C C Sc Sc C C Al Al Al C Al C Al Al C C Sc Ti Al Ti Al Ti Al Ti Al Ti Al Ti Al Ti Al Ti Al Ti Al Ti Al Ti Al Ti Al Ti Al Ti Al Ti Al Ti Al Ti Al Ti Al Ti Al Ti Al", "substrate_atoms": 126, "positions_from_the_learned_potential_A": [[-1.55, -8.61, 7.2], [1.76, -4.77, 8.24], [-0.09, -7.77, 8.45], [-0.1, -3.92, 8.85], [-1.58, -6.7, 9.09], [1.66, -4.83, 10.96], [0.0, -3.86, 10.96], [0.0, -7.72, 11.01], [-1.68, -6.76, 11.06], [0.0, -3.86, 13.02], [-1.67, -6.75, 13.02], [1.67, -4.82, 13.73], [0.0, -7.72, 13.73], [3.34, -5.79, 15.19], [0.0, -5.79, 15.19], [0.0, -3.86, 16.65], [-1.67, -6.75, 16.65], [1.67, -4.82, 17.35], [0.0, -7.72, 17.35], [0.0, -3.86, 19.36], [1.67, -4.82, 19.36], [-1.67, -6.75, 19.36], [0.0, -7.72, 19.36], [1.67, -4.82, 21.37], [0.0, -7.72, 21.37], [0.0, -3.86, 22.08], [-1.67, -6.75, 22.08], [3.34, -5.79, 23.53], [0.0, -5.79, 23.53], [1.67, -4.82, 24.99], [0.0, -7.72, 24.99], [0.0, -3.86, 25.7], [-1.67, -6.75, 25.7], [1.68, -4.82, 27.55], [0.01, -3.88, 27.68], [-0.01, -7.73, 27.94], [-1.69, -6.77, 27.75], [0.15, -3.85, 29.67], [-1.81, -6.83, 29.84], [1.6, -4.87, 30.53], [0.06, -7.69, 30.31], [-0.03, -5.83, 31.56], [-3.22, -5.72, 7.2], [0.09, -1.88, 8.24], [-1.76, -4.87, 8.45], [-1.77, -1.02, 8.85], [-3.25, -3.8, 9.09], [-0.01, -1.94, 10.96], [-1.67, -0.97, 10.96], [-1.67, -4.82, 11.01], [-3.35, -3.87, 11.06], [-1.67, -0.96, 13.02], [-3.34, -3.86, 13.02], [0.0, -1.93, 13.73], [-1.67, -4.82, 13.73], [1.67, -2.89, 15.19], [-1.67, -2.89, 15.19], [-1.67, -0.96, 16.65], [-3.34, -3.86, 16.65], [0.0, -1.93, 17.35], [-1.67, -4.82, 17.35], [-1.67, -0.96, 19.36], [0.0, -1.93, 19.36], [-3.34, -3.86, 19.36], [-1.67, -4.82, 19.36], [0.0, -1.93, 21.37], [-1.67, -4.82, 21.37], [-1.67, -0.96, 22.08], [-3.34, -3.86, 22.08], [1.67, -2.89, 23.53], [-1.67, -2.89, 23.53], [0.0, -1.93, 24.99], [-1.67, -4.82, 24.99], [-1.67, -0.96, 25.7], [-3.34, -3.86, 25.7], [0.01, -1.93, 27.87], [3.33, -9.66, 27.67], [-1.68, -4.83, 27.97], [-3.34, -3.85, 27.73], [-1.62, -0.94, 29.64], [-3.43, -3.88, 29.88], [-0.08, -1.98, 30.13], [-1.6, -4.79, 30.28], [-1.48, -2.84, 31.56], [0.12, -11.51, 7.2], [3.44, -7.67, 8.24], [1.58, -10.66, 8.45], [1.57, -6.81, 8.85], [0.09, -9.59, 9.09], [3.33, -7.73, 10.96], [1.67, -6.76, 10.96], [-3.34, -1.93, 11.01], [-0.01, -9.65, 11.06], [1.67, -6.75, 13.02], [0.0, -9.65, 13.02], [3.34, -7.72, 13.73], [1.67, -10.61, 13.73], [0.0, 0.0, 15.19], [1.67, -8.68, 15.19], [1.67, -6.75, 16.65], [0.0, -9.65, 16.65], [3.34, -7.72, 17.35], [1.67, -10.61, 17.35], [1.67, -6.75, 19.36], [3.34, -7.72, 19.36], [0.0, -9.65, 19.36], [1.67, -10.61, 19.36], [3.34, -7.72, 21.37], [1.67, -10.61, 21.37], [1.67, -6.75, 22.08], [0.0, -9.65, 22.08], [0.0, 0.0, 23.53], [1.67, -8.68, 23.53], [3.34, -7.72, 24.99], [1.67, -10.61, 24.99], [1.67, -6.75, 25.7], [0.0, -9.65, 25.7], [3.35, -7.71, 27.84], [1.66, -6.74, 27.68], [-3.35, -1.94, 27.68], [0.01, -9.65, 27.73], [1.76, -6.62, 29.66], [-0.04, -9.73, 29.86], [3.27, -7.75, 30.14], [1.75, -10.57, 30.55], [1.81, -8.55, 31.53], [3.15, -7.2, 43.09], [-1.86, -1.4, 43.2], [1.44, -10.14, 40.85], [3.95, -8.69, 40.87], [2.26, -8.73, 38.58], [-0.25, -10.18, 38.58], [3.07, -7.31, 36.26], [-2.0, -1.5, 36.33], [1.37, -10.34, 34.0], [3.84, -8.93, 33.94], [-4.38, -2.86, 43.09], [0.65, -2.84, 43.2], [-1.06, -2.91, 40.85], [-3.57, -4.35, 40.87], [-0.25, -1.5, 38.58], [-2.76, -2.94, 38.58], [-4.47, -3.0, 36.26], [0.62, -3.01, 36.33], [-1.14, -3.11, 34.35], [-3.67, -4.53, 33.93], [-1.87, -4.31, 43.09], [-1.86, -7.18, 43.2], [1.44, -4.35, 40.85], [-1.06, -5.8, 40.87], [-2.76, -5.84, 38.58], [-0.25, -4.39, 38.58], [-1.95, -4.43, 36.39], [-1.93, -7.37, 36.27], [1.37, -4.49, 33.98], [-1.21, -5.92, 34.14], [0.64, -5.75, 43.09], [0.65, -8.63, 43.2], [-1.06, -8.7, 40.85], [1.44, -7.24, 40.87], [-0.25, -7.29, 38.58], [2.26, -5.84, 38.58], [0.57, -5.86, 36.33], [0.53, -8.78, 36.26], [-1.14, -8.84, 33.86], [1.32, -7.36, 34.09]], "relaxed_positions_A": [[-1.55, -8.61, 7.2], [1.76, -4.77, 8.24], [-0.09, -7.77, 8.45], [-0.1, -3.92, 8.85], [-1.58, -6.7, 9.09], [1.66, -4.83, 10.96], [0.0, -3.86, 10.96], [0.0, -7.72, 11.01], [-1.68, -6.76, 11.06], [0.0, -3.86, 13.02], [-1.67, -6.75, 13.02], [1.67, -4.82, 13.73], [0.0, -7.72, 13.73], [3.34, -5.79, 15.19], [0.0, -5.79, 15.19], [0.0, -3.86, 16.65], [-1.67, -6.75, 16.65], [1.67, -4.82, 17.35], [0.0, -7.72, 17.35], [0.0, -3.86, 19.36], [1.67, -4.82, 19.36], [-1.67, -6.75, 19.36], [0.0, -7.72, 19.36], [1.67, -4.82, 21.37], [0.0, -7.72, 21.37], [0.0, -3.86, 22.08], [-1.67, -6.75, 22.08], [3.34, -5.79, 23.53], [0.0, -5.79, 23.53], [1.67, -4.82, 24.99], [0.0, -7.72, 24.99], [0.0, -3.86, 25.7], [-1.67, -6.75, 25.7], [1.68, -4.82, 27.54], [0.01, -3.87, 27.67], [-0.0, -7.72, 27.92], [-1.68, -6.76, 27.74], [0.15, -3.85, 29.68], [-1.82, -6.84, 29.82], [1.6, -4.87, 30.54], [0.05, -7.7, 30.35], [-0.04, -5.83, 31.55], [-3.22, -5.72, 7.2], [0.09, -1.88, 8.24], [-1.76, -4.87, 8.45], [-1.77, -1.02, 8.85], [-3.25, -3.8, 9.09], [-0.01, -1.94, 10.96], [-1.67, -0.97, 10.96], [-1.67, -4.82, 11.01], [-3.35, -3.87, 11.06], [-1.67, -0.96, 13.02], [-3.34, -3.86, 13.02], [0.0, -1.93, 13.73], [-1.67, -4.82, 13.73], [1.67, -2.89, 15.19], [-1.67, -2.89, 15.19], [-1.67, -0.96, 16.65], [-3.34, -3.86, 16.65], [0.0, -1.93, 17.35], [-1.67, -4.82, 17.35], [-1.67, -0.96, 19.36], [0.0, -1.93, 19.36], [-3.34, -3.86, 19.36], [-1.67, -4.82, 19.36], [0.0, -1.93, 21.37], [-1.67, -4.82, 21.37], [-1.67, -0.96, 22.08], [-3.34, -3.86, 22.08], [1.67, -2.89, 23.53], [-1.67, -2.89, 23.53], [0.0, -1.93, 24.99], [-1.67, -4.82, 24.99], [-1.67, -0.96, 25.7], [-3.34, -3.86, 25.7], [0.01, -1.93, 27.86], [3.33, -9.65, 27.66], [-1.67, -4.82, 27.96], [-3.34, -3.85, 27.73], [-1.62, -0.93, 29.65], [-3.43, -3.88, 29.86], [-0.07, -1.98, 30.16], [-1.6, -4.79, 30.3], [-1.51, -2.85, 31.55], [0.12, -11.51, 7.2], [3.44, -7.67, 8.24], [1.58, -10.66, 8.45], [1.57, -6.81, 8.85], [0.09, -9.59, 9.09], [3.33, -7.73, 10.96], [1.67, -6.76, 10.96], [-3.34, -1.93, 11.01], [-0.01, -9.65, 11.06], [1.67, -6.75, 13.02], [0.0, -9.65, 13.02], [3.34, -7.72, 13.73], [1.67, -10.61, 13.73], [0.0, 0.0, 15.19], [1.67, -8.68, 15.19], [1.67, -6.75, 16.65], [0.0, -9.65, 16.65], [3.34, -7.72, 17.35], [1.67, -10.61, 17.35], [1.67, -6.75, 19.36], [3.34, -7.72, 19.36], [0.0, -9.65, 19.36], [1.67, -10.61, 19.36], [3.34, -7.72, 21.37], [1.67, -10.61, 21.37], [1.67, -6.75, 22.08], [0.0, -9.65, 22.08], [0.0, 0.0, 23.53], [1.67, -8.68, 23.53], [3.34, -7.72, 24.99], [1.67, -10.61, 24.99], [1.67, -6.75, 25.7], [0.0, -9.65, 25.7], [3.34, -7.71, 27.79], [1.67, -6.74, 27.69], [-3.35, -1.94, 27.68], [0.01, -9.65, 27.74], [1.78, -6.63, 29.68], [-0.05, -9.73, 29.84], [3.27, -7.75, 30.24], [1.74, -10.57, 30.55], [1.77, -8.59, 31.53], [3.14, -7.18, 43.12], [-1.86, -1.37, 43.24], [1.44, -10.12, 40.88], [3.95, -8.67, 40.9], [2.25, -8.71, 38.62], [-0.25, -10.16, 38.62], [3.04, -7.32, 36.26], [-2.03, -1.5, 36.36], [1.35, -10.33, 34.05], [3.82, -8.96, 33.96], [-4.38, -2.84, 43.12], [0.65, -2.82, 43.24], [-1.07, -2.88, 40.88], [-3.57, -4.33, 40.9], [-0.25, -1.47, 38.62], [-2.76, -2.92, 38.62], [-4.51, -3.03, 36.27], [0.61, -3.01, 36.36], [-1.14, -3.09, 34.37], [-3.66, -4.53, 33.95], [-1.87, -4.28, 43.12], [-1.86, -7.16, 43.24], [1.44, -4.33, 40.88], [-1.07, -5.77, 40.9], [-2.76, -5.82, 38.62], [-0.25, -4.37, 38.62], [-1.97, -4.45, 36.41], [-1.92, -7.37, 36.29], [1.39, -4.51, 34.04], [-1.2, -5.9, 34.16], [0.64, -5.73, 43.12], [0.65, -8.61, 43.24], [-1.07, -8.67, 40.88], [1.44, -7.22, 40.9], [-0.25, -7.26, 38.62], [2.25, -5.82, 38.62], [0.57, -5.85, 36.39], [0.51, -8.77, 36.28], [-1.2, -8.84, 33.76], [1.27, -7.36, 34.1]], "largest_force_eV_per_A": 0.045}, "notes_on_the_results": {"warnings": ["Alone, the slab of ScAl₃C₃ has states deep in its gap, as a face that isn't fully reconstructed does. Its bare levels, the dipole and the work may therefore be far from a real surface's, and so may the line-up where the crystals hardly bond.", "The Fermi level has reached r²SCAN's own valence band, whose carriers hold it back, so the barriers are less sure. The edges are read just behind the relaxed atoms.", "A negative barrier's size isn't reliable, since the edges were corrected after the charge had settled, and the k-mesh misses the band's extremum. It means that there is little or no barrier, and that the other is about the gap."]}, "run_times": ["structure search with the learned potential PET-MAD and D3 (166 atoms): 339 s on 16 vCPUs (AMD EPYC).", "r²SCAN+rVV10 potentials and edges of a bulk crystal in our DFT code (14 atoms): 11 s on 16 vCPUs (Intel Xeon).", "HSE06 band edges of a bulk crystal in our DFT code (14 atoms): 7 s on 16 vCPUs (AMD EPYC).", "r²SCAN+rVV10 relaxation of a slab in our DFT code, 2 runs (40 to 166 atoms): 61 to 690 s each on 16 vCPUs (Intel Xeon).", "r²SCAN+rVV10 single point of a slab in our DFT code, 2 runs (40 to 166 atoms): 52 to 441 s each on 16 vCPUs (Intel Xeon).", "r²SCAN+rVV10 relaxation of a slab in our DFT code (126 atoms): 387 s on 16 vCPUs (AMD EPYC).", "r²SCAN+rVV10 single point of a slab in our DFT code (126 atoms): 344 s on 16 vCPUs (AMD EPYC)."]}